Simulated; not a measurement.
{"material": "C2/c SrSiO₃(10-1) on Fm-3m ZrO₂(111)", "family": "junctions of semiconductors and insulators", "design": {"substrate": "ZrO2 Fm-3m", "film": "SrSiO3", "fit": 1}, "method": "One abrupt interface between two stoichiometric slabs in vacuum, at 0 K, with the film strained to the substrate. Indices are on the axes of each space group's standard setting. Each crystal was relaxed beforehand in r²SCAN+rVV10 in VASP. The learned potential PET-MAD ranked its faces and endings, and with D3 chose the arrangement, and but for magnetic metals and some other magnets set the film's thinning and inner displacements and each slab's far face, which DFT holds as they are. r²SCAN+rVV10 in our DFT code (PAW, 480 eV, dipole correction) relaxed up to 6 Å on each side of the interface, and the same atoms of each slab alone, for up to three pairs of endings. The values are those of the pair with the highest work of separation less the cost of its two cuts, which is the potential's less what the bare slabs gain in DFT. Band edges are those of the unstrained bulk crystals in HSE06, plus any spin–orbit shift from r²SCAN in VASP, lined up by the atoms' potentials in each slab's middle, and followed to the interface along any field there.", "check_against_measurements": {"summary": "The valence offsets were compared with published measurements on 103 pairs, whatever face was measured, and the conduction offsets on 40, many of them derived from measured gaps. They were 0.91 and 0.93 eV off (root mean square). Half of the valence offsets were within 0.38 eV, but 19 missed by over 1 eV, and the worst by 3.9 eV. Sorted afterwards, those with a face that is said to be made neutral by a partly filled plane, or with a warning of a field, did no better than predicting no change, and those with a gap of over 6 eV were about 1.2 eV off. The work and the dipole are unchecked. About a fifth of the library was added after this comparison: most of its magnets, ordered alloys and semimetals, every crystal of over 24 atoms, and those with Pr, Nd or a noble gas.", "properties": {"valence offset": {"bar": "missed, with a mean error in a change of 0.92 eV, against a bar of 0.35 and 1.76 for predicting no change", "least_change_taken_as_resolved": "0.95 eV"}, "conduction offset": {"bar": "missed, with a mean error in a change of 0.70 eV, against a bar of 0.35 and 1.42 for predicting no change", "least_change_taken_as_resolved": "0.95 eV"}}}, "known_limit": "Our DFT code often warns that a k-mesh, which is shifted off Γ, lacks the crystal's symmetry. For 107 bulk crystals with that warning, the HSE06 gaps were within 0.1 eV of VASP's. Its effect on the slabs is untested.", "warnings": ["Only those faces of SrSiO₃ that have small cells were tried, so it may have one of lower energy.", "Nothing tests how far the two crystals would react in time, or whether this interface could be grown. Other faces, endings or oxygen contents can give very different values."], "substrate": {"formula": "ZrO2", "space_group": "Fm-3m", "lattice_lengths_A": [5.081, 5.081, 5.081], "face": "(111)", "cells_in_the_ending": 1, "outer_planes_before_relaxing": "O, Zr at 0.7 Å, O at 1.5 Å, O at 2.9 Å", "on_the_relaxed_bare_face": "each element's outermost atom lies at a depth of 0.0 Å for O and 0.8 Å for Zr", "hse06_gap_eV": 5.0, "r2scan_rvv10_gap_without_spin_orbit_coupling_eV": 3.89, "spin_orbit_coupling_included": true, "bare_ionisation_energy_eV": 7.88, "bare_electron_affinity_eV": 2.89}, "film": {"formula": "SrSiO3", "space_group": "C2/c", "lattice_lengths_A": [12.29, 7.119, 10.878], "face": "(10-1)", "cells_in_the_ending": 1, "outer_planes_before_relaxing": "O₂, Sr₂ at 1.0 Å, Si₂O₂ at 1.5 Å, O₄ at 1.7 Å", "on_the_relaxed_bare_face": "each element's outermost atom lies at a depth of 0.0 Å for O, 1.0 Å for Sr and 1.2 Å for Si", "note": "The lattice lengths are the unstrained crystal's, and the bare levels the strained film's.", "hse06_gap_eV": 6.46, "r2scan_rvv10_gap_without_spin_orbit_coupling_eV": 5.24, "spin_orbit_coupling_included": true, "bare_ionisation_energy_eV": 8.07, "bare_electron_affinity_eV": 1.61}, "fit": "1 cell of SrSiO₃(10-1) on 8 of ZrO₂(111), with [010] along [10-1], in 89.4 Å² and 288 atoms; the film is strained by +0.9% and −4.9% in the plane and +1.4% along its normal", "values": {"valence_offset_eV": -1.23, "conduction_offset_eV": 0.23, "work_of_separation_J_per_m2": 0.91, "shortest_distance_across_A": 2.11, "interface_dipole_eV": -1.04, "alignment": "straddling (type I), with the lower conduction edge in ZrO₂ and the higher valence edge in ZrO₂"}, "standard_errors": {}, "definitions": {"valence_offset_eV": "The film's valence edge less the substrate's.", "conduction_offset_eV": "The film's conduction edge less the substrate's.", "work_of_separation_J_per_m2": "The energy to part the interface into two relaxed slabs, with the film still strained.", "shortest_distance_across_A": "The shortest distance between an atom of the substrate and one of the film.", "interface_dipole_eV": "How far joining raises the film's levels against the substrate's, from where a common vacuum level puts them."}, "search": ["the learned potential PET-MAD, with D3's dispersion, relaxed 32 placings, and has a work of separation of 0.98 J/m² for this one", "ZrO₂ ends, before relaxing and in one cell of its face, in O, Zr at 0.7 Å, O at 1.5 Å, O at 2.9 Å", "SrSiO₃ ends, before relaxing and in one cell of its face, in O₂, Sr₂ at 1.0 Å, Si₂O₂ at 1.5 Å, O₄ at 1.7 Å"], "other_endings": [], "bonding": "shortest distance across 2.11 Å (O–Zr, the film's atom first); contacts within 1.17 times their covalent radii and 0.7 Å of both atoms' shortest: O–Zr 2.2 per nm² at 2.11–2.12 Å, Sr–O 2.2 per nm² at 2.38 Å", "structure": {"cell_A": [[7.185, 0.0, 0.0], [0.0, 12.445, 0.0], [0.0, 0.0, 53.76]], "symbols": "O Zr O O Zr O O Zr O O Zr O O Zr O O Zr O O Zr O O Zr O O Zr O O Zr O O Zr O O Zr O O Zr O O Zr O O Zr O O Zr O O Zr O O Zr O O Zr O O Zr O O Zr O O Zr O O Zr O O Zr O O Zr O O Zr O O Zr O O Zr O O Zr O O Zr O O Zr O O Zr O O Zr O O Zr O O Zr O O Zr O O Zr O O Zr O O Zr O O Zr O O Zr O O Zr O O Zr O O Zr O O Zr O O Zr O O Zr O O Zr O O Zr O O Zr O O Zr O O Zr O O Zr O O Zr O O Zr O O Zr O O O Sr Sr Si Si O O O O O O Sr Sr Si Si O O O O O O O O Si Si Sr Sr O O O O Sr Sr Si Si O O O O O O Sr Sr Si Si O O O O O O O O Si Si Sr Sr O O O O Sr Sr Si Si O O O O O O Sr Sr Si Si O O O O O O O O Si Si Sr Sr O O O O Sr Sr Si Si O O O O O O Sr Sr Si Si O O O O O O O O Si Si Sr Sr O O", "substrate_atoms": 168, "positions_from_the_learned_potential_A": [[0.0, 2.07, 6.75], [7.18, 12.44, 7.54], [1.8, 1.04, 8.28], [0.0, 12.44, 9.69], [1.79, 1.03, 10.44], [0.0, 2.07, 11.16], [1.8, 1.04, 12.63], [0.0, 2.07, 13.37], [0.0, 0.0, 14.1], [0.0, 2.07, 15.57], [0.0, 0.0, 16.3], [1.8, 1.04, 17.03], [0.0, 0.0, 18.5], [1.8, 1.04, 19.23], [0.0, 2.07, 19.97], [1.8, 1.01, 21.35], [0.01, 2.08, 22.18], [0.15, 0.12, 23.03], [7.11, 2.27, 24.46], [0.04, 12.4, 25.11], [1.83, 0.98, 25.8], [3.6, 2.07, 6.75], [3.59, 12.44, 7.54], [5.39, 1.04, 8.28], [3.59, 12.44, 9.69], [5.38, 1.03, 10.44], [3.59, 2.07, 11.16], [5.39, 1.04, 12.63], [3.59, 2.07, 13.37], [3.59, 0.0, 14.1], [3.59, 2.07, 15.57], [3.59, 0.0, 16.3], [5.39, 1.04, 17.03], [3.59, 0.0, 18.5], [5.39, 1.04, 19.23], [3.59, 2.07, 19.97], [5.41, 0.93, 21.44], [3.61, 2.1, 22.17], [3.51, 0.14, 23.01], [3.73, 2.31, 24.52], [3.64, 0.05, 25.07], [5.47, 0.84, 25.85], [1.8, 5.19, 6.75], [1.79, 3.1, 7.54], [3.59, 4.15, 8.28], [1.8, 3.11, 9.69], [3.59, 4.15, 10.44], [1.8, 5.18, 11.16], [3.59, 4.15, 12.63], [1.8, 5.19, 13.37], [1.8, 3.11, 14.1], [1.8, 5.19, 15.57], [1.8, 3.11, 16.3], [3.59, 4.15, 17.03], [1.8, 3.11, 18.5], [3.59, 4.15, 19.23], [1.8, 5.19, 19.97], [3.52, 4.23, 21.48], [1.79, 5.2, 22.12], [1.82, 2.95, 22.95], [1.75, 5.13, 24.18], [1.8, 3.21, 25.06], [3.25, 4.47, 26.09], [0.0, 8.3, 6.75], [7.18, 6.21, 7.54], [1.8, 7.26, 8.28], [0.0, 6.22, 9.69], [1.79, 7.26, 10.44], [0.0, 8.3, 11.16], [1.8, 7.26, 12.63], [0.0, 8.3, 13.37], [0.0, 6.22, 14.1], [0.0, 8.3, 15.57], [0.0, 6.22, 16.3], [1.8, 7.26, 17.03], [0.0, 6.22, 18.5], [1.8, 7.26, 19.23], [0.0, 8.3, 19.97], [1.76, 7.14, 21.45], [7.17, 8.3, 22.18], [7.03, 6.33, 23.04], [0.09, 8.51, 24.45], [7.13, 6.19, 25.12], [1.71, 7.07, 25.86], [5.39, 5.19, 6.75], [5.39, 3.1, 7.54], [0.0, 4.15, 8.28], [5.39, 3.11, 9.69], [7.18, 4.15, 10.44], [5.39, 5.18, 11.16], [7.19, 4.15, 12.63], [5.39, 5.19, 13.37], [5.39, 3.11, 14.1], [5.39, 5.19, 15.57], [5.39, 3.11, 16.3], [7.19, 4.15, 17.03], [5.39, 3.11, 18.5], [0.0, 4.15, 19.23], [5.39, 5.19, 19.97], [0.07, 4.23, 21.49], [5.38, 5.18, 22.21], [5.4, 3.08, 22.61], [5.29, 4.95, 24.41], [5.47, 3.09, 25.41], [0.09, 4.32, 26.03], [3.6, 8.3, 6.75], [3.59, 6.21, 7.54], [5.39, 7.26, 8.28], [3.59, 6.22, 9.69], [5.38, 7.26, 10.44], [3.59, 8.3, 11.16], [5.39, 7.26, 12.63], [3.59, 8.3, 13.37], [3.59, 6.22, 14.1], [3.59, 8.3, 15.57], [3.59, 6.22, 16.3], [5.39, 7.26, 17.03], [3.59, 6.22, 18.5], [5.39, 7.26, 19.23], [3.59, 8.3, 19.97], [5.39, 7.23, 21.35], [3.57, 8.33, 22.17], [3.67, 6.36, 23.0], [3.44, 8.52, 24.51], [3.53, 6.28, 25.06], [5.35, 7.22, 25.79], [1.8, 11.41, 6.75], [1.79, 9.33, 7.54], [3.59, 10.37, 8.28], [1.8, 9.33, 9.69], [3.59, 10.37, 10.44], [1.8, 11.41, 11.16], [3.59, 10.37, 12.63], [1.8, 11.41, 13.37], [1.8, 9.33, 14.1], [1.8, 11.41, 15.57], [1.8, 9.33, 16.3], [3.59, 10.37, 17.03], [1.8, 9.33, 18.5], [3.59, 10.37, 19.23], [1.8, 11.41, 19.97], [3.67, 10.46, 21.48], [1.8, 11.4, 22.21], [1.79, 9.3, 22.57], [1.87, 11.16, 24.39], [1.72, 9.32, 25.43], [3.91, 10.68, 26.07], [5.39, 11.41, 6.75], [5.39, 9.33, 7.54], [0.0, 10.37, 8.28], [5.39, 9.33, 9.69], [7.18, 10.37, 10.44], [5.39, 11.41, 11.16], [7.19, 10.37, 12.63], [5.39, 11.41, 13.37], [5.39, 9.33, 14.1], [5.39, 11.41, 15.57], [5.39, 9.33, 16.3], [7.19, 10.37, 17.03], [5.39, 9.33, 18.5], [0.0, 10.37, 19.23], [5.39, 11.41, 19.97], [7.11, 10.45, 21.49], [5.39, 11.43, 22.12], [5.36, 9.16, 22.95], [5.45, 11.34, 24.18], [5.38, 9.42, 25.05], [7.09, 10.54, 26.04], [1.09, 1.56, 47.01], [6.1, 7.77, 47.01], [0.16, 6.0, 46.01], [7.05, 12.23, 46.01], [1.56, 2.41, 45.79], [5.64, 8.64, 45.79], [4.0, 8.61, 45.5], [3.21, 2.38, 45.5], [4.99, 0.42, 45.18], [2.22, 6.65, 45.19], [1.18, 3.94, 45.5], [6.02, 10.16, 45.52], [3.73, 10.88, 44.38], [3.47, 4.65, 44.38], [3.02, 7.79, 44.46], [4.18, 1.56, 44.46], [6.31, 7.87, 44.42], [0.89, 1.65, 44.42], [6.03, 5.38, 43.82], [1.18, 11.6, 43.83], [2.31, 8.87, 43.54], [4.89, 2.66, 43.54], [3.16, 0.76, 43.39], [4.04, 6.98, 43.4], [5.7, 6.85, 43.28], [1.51, 0.62, 43.28], [7.09, 3.41, 42.9], [0.11, 9.63, 42.9], [4.77, 10.46, 42.26], [2.43, 4.24, 42.25], [6.1, 7.43, 41.85], [1.1, 1.2, 41.85], [3.66, 2.14, 41.23], [3.55, 8.36, 41.23], [5.11, 11.16, 40.87], [2.09, 4.93, 40.87], [0.44, 4.81, 40.69], [6.76, 11.03, 40.69], [1.35, 9.17, 40.55], [5.85, 2.95, 40.55], [4.74, 0.19, 40.44], [2.46, 6.4, 40.44], [0.01, 7.12, 39.64], [0.01, 0.9, 39.64], [6.6, 4.01, 39.64], [0.6, 10.23, 39.64], [2.74, 4.01, 39.64], [4.46, 10.24, 39.64], [2.47, 1.61, 38.84], [4.74, 7.84, 38.84], [5.85, 5.07, 38.73], [1.35, 11.29, 38.73], [6.76, 9.44, 38.6], [0.44, 3.21, 38.6], [2.09, 3.09, 38.41], [5.11, 9.31, 38.42], [3.55, 12.11, 38.06], [3.66, 5.88, 38.06], [1.15, 6.78, 37.45], [6.05, 0.55, 37.45], [2.46, 3.76, 37.02], [4.74, 9.98, 37.02], [0.06, 10.88, 36.41], [7.14, 4.65, 36.41], [1.52, 7.45, 36.05], [5.69, 1.23, 36.05], [4.03, 1.1, 35.87], [3.17, 7.32, 35.87], [4.94, 5.47, 35.73], [2.26, 11.69, 35.73], [1.15, 8.93, 35.63], [6.06, 2.7, 35.63], [3.6, 3.42, 34.83], [3.6, 9.64, 34.83], [3.01, 0.3, 34.83], [4.2, 6.53, 34.83], [6.33, 0.3, 34.83], [0.87, 6.53, 34.83], [6.06, 10.35, 34.02], [1.14, 4.13, 34.02], [2.26, 1.36, 33.92], [4.94, 7.59, 33.92], [3.17, 5.73, 33.78], [4.03, 11.95, 33.78], [5.69, 11.83, 33.6], [1.52, 5.6, 33.6], [7.14, 8.4, 33.26], [0.06, 2.18, 33.26], [4.67, 3.1, 32.58], [2.52, 9.33, 32.58], [6.02, 0.08, 32.21], [1.18, 6.3, 32.21], [3.67, 7.16, 31.58], [3.53, 0.94, 31.58], [5.12, 3.73, 31.19], [2.08, 9.96, 31.19], [0.43, 9.8, 31.1], [6.77, 3.58, 31.1], [1.32, 1.67, 31.02], [5.88, 7.9, 31.02], [4.8, 5.21, 30.69], [2.41, 11.43, 30.69], [7.09, 12.11, 30.08], [0.12, 5.88, 30.08], [6.54, 9.0, 30.09], [0.66, 2.78, 30.09], [2.66, 8.97, 29.99], [4.54, 2.75, 29.98], [2.4, 6.7, 28.94], [4.8, 0.48, 28.93], [5.72, 10.14, 29.4], [1.48, 3.92, 29.4], [6.91, 1.94, 29.02], [0.29, 8.16, 29.03], [1.91, 8.18, 28.71], [5.3, 1.96, 28.7], [3.47, 4.65, 28.46], [3.74, 10.88, 28.45], [2.16, 9.16, 27.48], [5.04, 2.94, 27.46]], "relaxed_positions_A": [[0.0, 2.07, 6.75], [7.18, 12.44, 7.54], [1.8, 1.04, 8.28], [0.0, 12.44, 9.69], [1.79, 1.03, 10.44], [0.0, 2.07, 11.16], [1.8, 1.04, 12.63], [0.0, 2.07, 13.37], [0.0, 0.0, 14.1], [0.0, 2.07, 15.57], [0.0, 0.0, 16.3], [1.8, 1.04, 17.03], [0.0, 0.0, 18.5], [1.8, 1.04, 19.23], [0.0, 2.07, 19.97], [1.8, 1.0, 21.36], [0.02, 2.08, 22.18], [0.15, 0.11, 23.03], [7.14, 2.27, 24.47], [0.07, 12.4, 25.11], [1.84, 0.96, 25.82], [3.6, 2.07, 6.75], [3.59, 12.44, 7.54], [5.39, 1.04, 8.28], [3.59, 12.44, 9.69], [5.38, 1.03, 10.44], [3.59, 2.07, 11.16], [5.39, 1.04, 12.63], [3.59, 2.07, 13.37], [3.59, 0.0, 14.1], [3.59, 2.07, 15.57], [3.59, 0.0, 16.3], [5.39, 1.04, 17.03], [3.59, 0.0, 18.5], [5.39, 1.04, 19.23], [3.59, 2.07, 19.97], [5.42, 0.93, 21.44], [3.62, 2.1, 22.17], [3.53, 0.14, 23.01], [3.72, 2.3, 24.54], [3.67, 0.05, 25.07], [5.49, 0.85, 25.84], [1.8, 5.19, 6.75], [1.79, 3.1, 7.54], [3.59, 4.15, 8.28], [1.8, 3.11, 9.69], [3.59, 4.15, 10.44], [1.8, 5.18, 11.16], [3.59, 4.15, 12.63], [1.8, 5.19, 13.37], [1.8, 3.11, 14.1], [1.8, 5.19, 15.57], [1.8, 3.11, 16.3], [3.59, 4.15, 17.03], [1.8, 3.11, 18.5], [3.59, 4.15, 19.23], [1.8, 5.19, 19.97], [3.53, 4.23, 21.49], [1.79, 5.2, 22.13], [1.83, 2.95, 22.94], [1.74, 5.12, 24.19], [1.82, 3.2, 25.05], [3.23, 4.48, 26.1], [0.0, 8.3, 6.75], [7.18, 6.21, 7.54], [1.8, 7.26, 8.28], [0.0, 6.22, 9.69], [1.79, 7.26, 10.44], [0.0, 8.3, 11.16], [1.8, 7.26, 12.63], [0.0, 8.3, 13.37], [0.0, 6.22, 14.1], [0.0, 8.3, 15.57], [0.0, 6.22, 16.3], [1.8, 7.26, 17.03], [0.0, 6.22, 18.5], [1.8, 7.26, 19.23], [0.0, 8.3, 19.97], [1.76, 7.15, 21.44], [7.17, 8.3, 22.18], [7.04, 6.33, 23.03], [0.05, 8.49, 24.46], [7.12, 6.18, 25.11], [1.69, 7.07, 25.85], [5.39, 5.19, 6.75], [5.39, 3.1, 7.54], [0.0, 4.15, 8.28], [5.39, 3.11, 9.69], [7.18, 4.15, 10.44], [5.39, 5.18, 11.16], [7.19, 4.15, 12.63], [5.39, 5.19, 13.37], [5.39, 3.11, 14.1], [5.39, 5.19, 15.57], [5.39, 3.11, 16.3], [7.19, 4.15, 17.03], [5.39, 3.11, 18.5], [0.0, 4.15, 19.23], [5.39, 5.19, 19.97], [0.07, 4.22, 21.49], [5.38, 5.18, 22.21], [5.41, 3.07, 22.65], [5.28, 4.95, 24.4], [5.5, 3.08, 25.4], [0.06, 4.32, 26.04], [3.6, 8.3, 6.75], [3.59, 6.21, 7.54], [5.39, 7.26, 8.28], [3.59, 6.22, 9.69], [5.38, 7.26, 10.44], [3.59, 8.3, 11.16], [5.39, 7.26, 12.63], [3.59, 8.3, 13.37], [3.59, 6.22, 14.1], [3.59, 8.3, 15.57], [3.59, 6.22, 16.3], [5.39, 7.26, 17.03], [3.59, 6.22, 18.5], [5.39, 7.26, 19.23], [3.59, 8.3, 19.97], [5.38, 7.23, 21.36], [3.56, 8.33, 22.17], [3.65, 6.37, 23.01], [3.46, 8.52, 24.53], [3.52, 6.27, 25.07], [5.34, 7.19, 25.82], [1.8, 11.41, 6.75], [1.79, 9.33, 7.54], [3.59, 10.37, 8.28], [1.8, 9.33, 9.69], [3.59, 10.37, 10.44], [1.8, 11.41, 11.16], [3.59, 10.37, 12.63], [1.8, 11.41, 13.37], [1.8, 9.33, 14.1], [1.8, 11.41, 15.57], [1.8, 9.33, 16.3], [3.59, 10.37, 17.03], [1.8, 9.33, 18.5], [3.59, 10.37, 19.23], [1.8, 11.41, 19.97], [3.66, 10.46, 21.49], [1.8, 11.4, 22.21], [1.78, 9.29, 22.63], [1.9, 11.17, 24.39], [1.69, 9.3, 25.41], [3.95, 10.7, 26.1], [5.39, 11.41, 6.75], [5.39, 9.33, 7.54], [0.0, 10.37, 8.28], [5.39, 9.33, 9.69], [7.18, 10.37, 10.44], [5.39, 11.41, 11.16], [7.19, 10.37, 12.63], [5.39, 11.41, 13.37], [5.39, 9.33, 14.1], [5.39, 11.41, 15.57], [5.39, 9.33, 16.3], [7.19, 10.37, 17.03], [5.39, 9.33, 18.5], [0.0, 10.37, 19.23], [5.39, 11.41, 19.97], [7.12, 10.45, 21.49], [5.4, 11.43, 22.13], [5.35, 9.17, 22.94], [5.45, 11.34, 24.19], [5.36, 9.42, 25.05], [7.12, 10.54, 26.05], [1.09, 1.57, 47.01], [6.1, 7.79, 47.01], [0.15, 6.02, 46.01], [7.05, 12.24, 46.01], [1.56, 2.43, 45.78], [5.64, 8.65, 45.79], [3.99, 8.62, 45.49], [3.2, 2.39, 45.49], [4.99, 0.44, 45.18], [2.22, 6.66, 45.19], [1.18, 3.95, 45.5], [6.02, 10.17, 45.51], [3.73, 10.89, 44.37], [3.47, 4.66, 44.37], [3.02, 7.8, 44.45], [4.18, 1.58, 44.45], [6.31, 7.88, 44.42], [0.89, 1.66, 44.41], [6.03, 5.39, 43.82], [1.18, 11.61, 43.82], [2.31, 8.89, 43.54], [4.89, 2.67, 43.54], [3.16, 0.77, 43.39], [4.04, 6.99, 43.39], [5.69, 6.86, 43.28], [1.51, 0.63, 43.27], [7.09, 3.42, 42.89], [0.11, 9.64, 42.89], [4.77, 10.48, 42.25], [2.43, 4.25, 42.25], [6.1, 7.44, 41.85], [1.1, 1.21, 41.85], [3.66, 2.15, 41.23], [3.55, 8.37, 41.22], [5.11, 11.17, 40.87], [2.09, 4.95, 40.87], [0.44, 4.82, 40.68], [6.76, 11.04, 40.68], [1.35, 9.18, 40.55], [5.85, 2.96, 40.55], [4.74, 0.2, 40.44], [2.46, 6.42, 40.44], [0.01, 7.13, 39.64], [0.01, 0.91, 39.64], [6.6, 4.02, 39.64], [0.6, 10.25, 39.64], [2.74, 4.02, 39.64], [4.46, 10.25, 39.64], [2.46, 1.63, 38.83], [4.73, 7.85, 38.84], [5.85, 5.08, 38.73], [1.35, 11.31, 38.73], [6.76, 9.45, 38.6], [0.44, 3.23, 38.6], [2.09, 3.1, 38.41], [5.11, 9.32, 38.41], [3.55, 12.12, 38.05], [3.66, 5.9, 38.05], [1.15, 6.79, 37.44], [6.05, 0.56, 37.44], [2.46, 3.78, 37.02], [4.74, 10.0, 37.02], [0.06, 10.89, 36.41], [7.14, 4.66, 36.41], [1.52, 7.46, 36.05], [5.69, 1.24, 36.05], [4.03, 1.11, 35.87], [3.17, 7.34, 35.87], [4.94, 5.48, 35.73], [2.26, 11.7, 35.73], [1.15, 8.94, 35.63], [6.06, 2.71, 35.62], [3.6, 3.43, 34.82], [3.6, 9.65, 34.82], [3.0, 0.32, 34.82], [4.2, 6.54, 34.82], [6.33, 0.32, 34.82], [0.87, 6.54, 34.82], [6.06, 10.37, 34.02], [1.14, 4.15, 34.02], [2.26, 1.37, 33.91], [4.94, 7.6, 33.92], [3.17, 5.74, 33.78], [4.03, 11.97, 33.78], [5.69, 11.84, 33.6], [1.51, 5.62, 33.6], [7.14, 8.41, 33.26], [0.06, 2.19, 33.25], [4.67, 3.12, 32.59], [2.53, 9.35, 32.59], [6.03, 0.1, 32.21], [1.17, 6.32, 32.21], [3.66, 7.19, 31.57], [3.53, 0.97, 31.57], [5.12, 3.76, 31.2], [2.08, 9.98, 31.2], [0.43, 9.83, 31.12], [6.77, 3.6, 31.12], [1.32, 1.69, 31.03], [5.88, 7.91, 31.03], [4.8, 5.24, 30.71], [2.4, 11.46, 30.71], [7.09, 12.14, 30.08], [0.11, 5.92, 30.08], [6.53, 9.03, 30.11], [0.66, 2.81, 30.11], [2.65, 9.01, 29.99], [4.54, 2.78, 29.99], [2.39, 6.72, 28.97], [4.81, 0.5, 28.97], [5.7, 10.18, 29.45], [1.5, 3.96, 29.44], [6.91, 1.99, 29.02], [0.29, 8.21, 29.03], [1.91, 8.2, 28.72], [5.29, 1.98, 28.72], [3.47, 4.68, 28.46], [3.73, 10.9, 28.46], [2.19, 9.15, 27.46], [5.01, 2.92, 27.46]], "largest_force_eV_per_A": 0.066}, "notes_on_the_results": {"warnings": ["In the slab of SrSiO₃, the elements' potentials have shifted from the bulk's by amounts that differ by 0.29 eV, and their mean places its edges."]}, "run_times": ["structure search with the learned potential PET-MAD and D3 (288 atoms): 844 s on 16 vCPUs (AMD EPYC).", "r²SCAN+rVV10 potentials and edges of a bulk crystal in our DFT code, 2 runs (3 to 30 atoms): 3 to 16 s each on 16 vCPUs (AMD EPYC).", "HSE06 band edges of a bulk crystal in our DFT code (3 atoms): 7 s on 16 vCPUs (Intel Xeon).", "HSE06 band edges of a bulk crystal in our DFT code (30 atoms): 9 s on 60 vCPUs (AMD EPYC).", "r²SCAN+rVV10 relaxation of a slab in our DFT code, 3 runs (120 to 288 atoms): 129 to 1,464 s each on 16 vCPUs (Intel Xeon).", "r²SCAN+rVV10 single point of a slab in our DFT code, 3 runs (120 to 288 atoms): 96 to 511 s each on 16 vCPUs (Intel Xeon)."]}